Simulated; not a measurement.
{"series": "Adsorption of compounds of Hf on fluorinated anatase TiO₂(101), with 5.2 terminal F and 5.2 bridging F per nm²", "what_changes": "the ligands", "about": "These values are gathered from the members' own records, and the series may have further members that aren't given here. A pair of members is compared in the methods that have both. The methods disagree on it if two put it in opposite orders, each by more than any stated margin, and it's otherwise too close to tell if one is within that margin. Signs are counted likewise. A percentage is null where the mean size is within the margin. Agreement between methods doesn't show that they're right.", "quantities": [{"quantity": "adsorption energy, in eV", "methods_and_checks": ["Plane-wave PAW DFT, with one adsorbate in a periodic slab's cell. A learned potential proposed the poses, r²SCAN+rVV10 relaxed the best, and the other functionals took its lowest structure, which they relaxed again on metals and left as it was elsewhere, so another form may be lower in them. Each value is for the lowest structure found in which the adsorbate stays whole, counted from the clean slab and the free adsorbate, and is negative for binding. A member that reacted in every start, or in effect in its lowest structure, is missing. Reactions weren't searched for and no barrier was calculated, so a member with no remark on a lower product may be only metastable too. Members can also differ in their cell, as each one's coverage shows, and unlike surfaces in their slab's thickness and in how fully they're ended."], "members": [{"member": "HfCl4", "note": "0.9 per nm²; Hf bonded to the surface's F at 2.37 Å; its class is unchecked against measurements", "r²SCAN+rVV10": -0.55, "rev-vdW-DF2": -0.35, "RPBE-D3": -0.36, "HSE06-D3": -0.68, "ωB97M-V": -0.57}, {"member": "Hf(NMe2)4", "note": "0.9 per nm²; Hf bonded to the surface's F at 2.16 Å; on a denser k-mesh than usual; this state may have a partly filled band, so its energy may depend more than usual on the coverage; the search also met a lower product of a reaction, at -2.56 eV in r²SCAN+rVV10; that product may have a partly filled band, so its energy may depend more than usual on the coverage; its class is unchecked against measurements; its own record has a doubt", "r²SCAN+rVV10": -1.95, "rev-vdW-DF2": -1.74, "RPBE-D3": -1.75}, {"member": "HfCp(NMe2)3", "note": "0.9 per nm²; Hf bonded to the surface's F at 2.23 Å; on a denser k-mesh than usual; this state may have a partly filled band, so its energy may depend more than usual on the coverage; its class is unchecked against measurements; its own record has a doubt", "r²SCAN+rVV10": -1.71, "rev-vdW-DF2": -1.47, "RPBE-D3": -1.5}], "agreement": {"margin": 0.05, "all methods": {"on_each_member's_sign": {"agree": 3, "disagree": 0}, "on_each_pair's_order": {"agree": 3, "disagree": 0}}, "rev-vdW-DF2 against r²SCAN+rVV10": {"on_each_member's_sign": {"agree": 3, "disagree": 0}, "on_each_pair's_order": {"agree": 3, "disagree": 0}, "mean_difference": 0.217, "mean_absolute_difference_as_percent_of_the_mean_size": 15.4, "mean_absolute_difference_in_changes_between_members_as_percent_of_their_mean_size": 2.9}, "RPBE-D3 against r²SCAN+rVV10": {"on_each_member's_sign": {"agree": 3, "disagree": 0}, "on_each_pair's_order": {"agree": 3, "disagree": 0}, "mean_difference": 0.2, "mean_absolute_difference_as_percent_of_the_mean_size": 14.3, "mean_absolute_difference_in_changes_between_members_as_percent_of_their_mean_size": 1.4}}}]}